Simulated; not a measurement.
{"material": "C2/c CaGa₄O₇(20-1) on Fm-3m Mg₂Ge(111)", "family": "junctions of semiconductors and insulators", "design": {"substrate": "Mg2Ge", "film": "CaGa4O7", "fit": 1}, "method": "One abrupt interface between two stoichiometric slabs in vacuum, at 0 K, with the film strained to the substrate. Indices are on the axes of each space group's standard setting. Each crystal was relaxed beforehand in r²SCAN+rVV10 in VASP. The learned potential PET-MAD ranked its faces and endings, and with D3 chose the arrangement, and but for magnetic metals and some other magnets set the film's thinning and inner displacements and each slab's far face, which DFT holds as they are. r²SCAN+rVV10 in our DFT code (PAW, 480 eV, dipole correction) relaxed up to 6 Å on each side of the interface, and the same atoms of each slab alone, for up to three pairs of endings. The values are those of the pair with the highest work of separation less the cost of its two cuts, which is the potential's less what the bare slabs gain in DFT. That pair's bare film is then compared, by its shape, with a table, made once beforehand, of the substrates that this library's calculations relaxed for the same cut of its face. Here the most like of them lies clearly above the lowest in a cell that tiles this one, of those with no more paired anions. So the film is also started from that lowest slab, strained to fit, and relaxed and run in the same way as the search's. It ends 0.25 J/m² lower, so the work of separation, the film's bare levels and the dipole are that film's. The field that carries the film's band edges to the interface in the joined cell is still fitted with the search's own film. Band edges are those of the unstrained bulk crystals in HSE06, plus any spin–orbit shift, lined up by the atoms' potentials in each slab's middle, and followed to the interface along any field there. The spin–orbit shifts of Mg₂Ge and CaGa₄O₇ are from r²SCAN in VASP.", "check_against_measurements": {"summary": "The valence offsets were compared with published measurements on 103 pairs, whatever face was measured, and the conduction offsets on 40, many of them derived from measured gaps. They were 0.91 and 0.93 eV off (root mean square). Half of the valence offsets were within 0.38 eV, but 19 missed by over 1 eV, and the worst by 3.9 eV. Sorted afterwards, those with a face that is said to be made neutral by a partly filled plane, or with a warning of a field, did no better than predicting no change, and those with a gap of over 6 eV were about 1.2 eV off. The work and the dipole are unchecked. About a fifth of the library was added after this comparison: most of its magnets, ordered alloys and semimetals, every crystal of over 24 atoms, and those with Pr, Nd or a noble gas.", "properties": {"valence offset": {"bar": "missed, with a mean error in a change of 0.92 eV, against a bar of 0.35 and 1.76 for predicting no change", "least_change_taken_as_resolved": "0.95 eV"}, "conduction offset": {"bar": "missed, with a mean error in a change of 0.70 eV, against a bar of 0.35 and 1.42 for predicting no change", "least_change_taken_as_resolved": "0.95 eV"}}}, "known_limit": "Our DFT code often warns that a k-mesh, which is shifted off Γ, lacks the crystal's symmetry. For 107 bulk crystals with that warning, the HSE06 gaps were within 0.1 eV of VASP's. Its effect on the slabs is untested.", "warnings": ["Nothing tests how far the two crystals would react in time, or whether this interface could be grown. Other faces, endings or oxygen contents can give very different values."], "caution": "Some of these results are doubtful; see the notes after them.", "substrate": {"formula": "Mg2Ge", "space_group": "Fm-3m", "lattice_lengths_A": [6.343, 6.343, 6.343], "face": "(111)", "cells_in_the_ending": 1, "outer_planes_before_relaxing": "Mg, Ge at 0.9 Å, Mg at 1.8 Å", "on_the_relaxed_bare_face": "each element's outermost atom lies at a depth of 0.0 Å for Mg and 0.7 Å for Ge", "hse06_gap_eV": 0.42, "r2scan_rvv10_gap_without_spin_orbit_coupling_eV": 0.39, "spin_orbit_coupling_included": true, "bare_ionisation_energy_eV": 3.28, "bare_electron_affinity_eV": 2.86}, "film": {"formula": "CaGa4O7", "space_group": "C2/c", "lattice_lengths_A": [13.099, 9.117, 5.619], "face": "(20-1)", "cells_in_the_ending": 1, "outer_planes_before_relaxing": "Ga₂, O₂ at 0.6 Å, CaO₂ at 1.1 Å, O₂ at 1.6 Å (the cut goes through a plane of Ga₄, and leaves it partly filled, with Ga₂)", "on_the_relaxed_bare_face": "each element's outermost atom lies at a depth of 0.0 Å for O, 0.4 Å for Ca and 0.4 Å for Ga", "note": "The lattice lengths are the unstrained crystal's, and the bare levels the strained film's.", "hse06_gap_eV": 4.48, "r2scan_rvv10_gap_without_spin_orbit_coupling_eV": 3.27, "spin_orbit_coupling_included": true, "bare_ionisation_energy_eV": 7.52, "bare_electron_affinity_eV": 3.04}, "fit": "1 cell of CaGa₄O₇(20-1) on 4 of Mg₂Ge(111), with [112] along [10-1], in 69.7 Å² and 180 atoms; the film is strained by +4.2% and −1.6% in the plane and −1.3% along its normal", "values": {"valence_offset_eV": -3.91, "conduction_offset_eV": 0.15, "work_of_separation_J_per_m2": 1.66, "shortest_distance_across_A": 1.97, "interface_dipole_eV": 0.33, "alignment": "straddling (type I), with the lower conduction edge in Mg₂Ge and the higher valence edge in Mg₂Ge"}, "standard_errors": {}, "definitions": {"valence_offset_eV": "The film's valence edge less the substrate's.", "conduction_offset_eV": "The film's conduction edge less the substrate's.", "work_of_separation_J_per_m2": "The energy to part the interface into two relaxed slabs, with the film still strained.", "shortest_distance_across_A": "The shortest distance between an atom of the substrate and one of the film.", "interface_dipole_eV": "How far joining raises the film's levels against the substrate's, from where a common vacuum level puts them."}, "search": ["the learned potential PET-MAD, with D3's dispersion, relaxed 32 placings, and has a work of separation of 1.96 J/m² for this one, against its own bare slabs", "Mg₂Ge ends, before relaxing and in one cell of its face, in Mg, Ge at 0.9 Å, Mg at 1.8 Å", "CaGa₄O₇ ends, before relaxing and in one cell of its face, in Ga₂, O₂ at 0.6 Å, CaO₂ at 1.1 Å, O₂ at 1.6 Å (the cut goes through a plane of Ga₄, and leaves it partly filled, with Ga₂)"], "other_endings": [], "bonding": "shortest distance across 1.97 Å (O–Mg, the film's atom first); contacts within 1.17 times their covalent radii and 0.7 Å of both atoms' shortest: O–Mg 7.2 per nm² at 1.97–2.09 Å, Ga–Ge 2.9 per nm² at 2.39 Å, Ga–Mg 2.9 per nm² at 2.67–2.79 Å, Ca–Ge 1.4 per nm² at 3.21 Å", "structure": {"cell_A": [[8.97, 0.0, 0.0], [-4.485, 7.768, 0.0], [0.0, 0.0, 57.6]], "symbols": "Mg Ge Mg Mg Ge Mg Mg Ge Mg Mg Ge Mg Mg Ge Mg Mg Ge Mg Mg Ge Mg Mg Ge Mg Mg Ge Mg Mg Ge Mg Mg Ge Mg Mg Ge Mg Mg Ge Mg Mg Ge Mg Mg Ge Mg Mg Ge Mg Mg Ge Mg Mg Ge Mg Mg Ge Mg Mg Ge Mg Mg Ge Mg Mg Ge Mg Mg Ge Mg Mg Ge Mg Mg Ge Mg Mg Ge Mg Mg Ge Mg Mg Ge Mg Ga Ga O O O Ca O O O O Ga Ga Ga Ga O O O Ca O O O O Ga Ga Ga Ga O O O Ca O O O O Ga Ga Ga Ga O O O Ca O O O O Ga Ga Ga Ga O O O Ca O O O O Ga Ga Ga Ga O O O Ca O O O O Ga Ga Ga Ga O O O Ca O O O O Ga Ga Ga Ga O O O Ca O O O O Ga Ga", "substrate_atoms": 84, "positions_from_the_learned_potential_A": [[-0.0, 2.59, 6.73], [4.48, 7.77, 7.43], [2.24, 1.3, 8.43], [-4.48, 7.77, 10.23], [2.24, 1.29, 11.17], [-0.0, 2.59, 12.07], [2.24, 1.29, 13.9], [0.0, 2.59, 14.81], [0.0, 0.0, 15.73], [0.0, 2.59, 17.56], [0.0, 0.0, 18.47], [2.24, 1.29, 19.39], [0.0, 0.0, 21.22], [2.24, 1.29, 22.14], [0.0, 2.59, 23.05], [2.24, 1.29, 24.88], [0.01, 2.57, 25.81], [4.47, 7.75, 26.72], [0.03, 2.69, 28.65], [0.04, 0.06, 29.48], [2.42, 0.98, 30.88], [-2.24, 6.47, 6.73], [6.73, 3.88, 7.43], [0.0, 5.18, 8.43], [-2.24, 3.88, 10.23], [0.0, 5.18, 11.17], [-2.24, 6.47, 12.07], [-0.0, 5.18, 13.9], [-2.24, 6.47, 14.81], [-2.24, 3.88, 15.73], [-2.24, 6.47, 17.56], [-2.24, 3.88, 18.47], [-0.0, 5.18, 19.39], [-2.24, 3.88, 21.22], [0.0, 5.18, 22.14], [-2.24, 6.47, 23.05], [0.0, 5.18, 24.88], [-2.24, 6.5, 25.79], [6.71, 3.89, 26.57], [-2.04, 6.46, 28.56], [6.69, 3.85, 29.14], [0.69, 5.79, 31.18], [4.48, 2.59, 6.73], [-0.0, 7.77, 7.43], [6.73, 1.3, 8.43], [0.0, 7.77, 10.23], [6.73, 1.29, 11.17], [4.48, 2.59, 12.07], [6.73, 1.29, 13.9], [4.48, 2.59, 14.81], [4.48, 0.0, 15.73], [4.48, 2.59, 17.56], [4.48, 0.0, 18.47], [6.73, 1.29, 19.39], [4.48, 0.0, 21.22], [6.73, 1.29, 22.14], [4.48, 2.59, 23.05], [6.73, 1.29, 24.88], [4.46, 2.59, 25.77], [4.52, 0.01, 26.72], [4.36, 2.47, 28.53], [4.55, 0.03, 29.5], [6.54, 1.56, 30.57], [2.24, 6.47, 6.73], [2.24, 3.88, 7.43], [4.49, 5.18, 8.43], [2.24, 3.88, 10.23], [4.48, 5.18, 11.17], [2.24, 6.47, 12.07], [4.48, 5.18, 13.9], [2.24, 6.47, 14.81], [2.24, 3.88, 15.73], [2.24, 6.47, 17.56], [2.24, 3.88, 18.47], [4.48, 5.18, 19.39], [2.24, 3.88, 21.22], [4.48, 5.18, 22.14], [2.24, 6.47, 23.05], [4.48, 5.18, 24.88], [2.25, 6.46, 25.8], [2.24, 3.88, 26.8], [2.14, 6.47, 28.55], [2.2, 3.83, 29.58], [4.48, 5.06, 29.76], [8.02, 0.46, 49.85], [5.77, 2.29, 49.91], [6.79, 1.16, 50.87], [6.6, 3.83, 49.51], [4.28, 1.68, 49.24], [0.17, 3.84, 48.95], [0.5, 1.31, 49.19], [3.71, 6.78, 48.78], [0.68, 6.03, 48.43], [2.38, 3.96, 48.42], [2.37, 5.74, 47.92], [-3.69, 7.73, 47.91], [3.47, 2.63, 47.93], [6.27, 4.53, 47.81], [-2.57, 6.34, 47.64], [-1.1, 3.9, 47.13], [4.9, 3.52, 46.98], [-0.42, 7.13, 46.89], [2.63, 1.3, 46.93], [0.01, 0.69, 46.37], [2.76, 6.07, 46.15], [5.82, 0.82, 45.99], [7.42, 0.02, 45.56], [1.43, 1.6, 45.56], [5.39, 2.5, 45.48], [-0.59, 4.05, 45.42], [1.02, 3.28, 45.05], [-0.37, 5.8, 44.9], [6.82, 3.34, 44.62], [2.8, 4.7, 44.35], [3.93, 2.68, 44.36], [1.92, 0.54, 44.1], [7.91, 0.13, 43.8], [4.93, 5.5, 43.63], [-3.9, 7.28, 43.23], [3.38, 1.35, 43.21], [6.15, 4.27, 43.14], [-0.02, 6.11, 43.13], [4.6, 0.12, 42.73], [1.62, 5.49, 42.56], [-1.36, 5.09, 42.26], [6.73, 0.93, 42.0], [5.6, 2.94, 42.0], [2.71, 2.28, 41.73], [-3.56, 7.64, 41.46], [-0.45, 2.36, 41.26], [1.16, 1.6, 40.86], [4.16, 3.14, 40.87], [-0.92, 4.03, 40.77], [2.08, 5.57, 40.78], [3.69, 4.82, 40.38], [2.31, 7.3, 40.19], [0.53, 4.89, 39.91], [-3.5, 6.24, 39.64], [-2.36, 4.23, 39.65], [4.6, 2.08, 39.39], [1.62, 1.68, 39.09], [-1.36, 7.05, 38.92], [3.26, 1.06, 38.52], [6.05, 2.9, 38.5], [-0.14, 5.82, 38.43], [2.65, 7.66, 38.42], [7.28, 1.67, 38.02], [4.3, 7.04, 37.85], [1.31, 6.63, 37.55], [0.44, 2.48, 37.29], [-0.69, 4.49, 37.29], [5.36, 3.84, 37.04], [3.59, 1.38, 36.73], [2.2, 3.88, 36.55], [3.82, 3.13, 36.21], [-2.17, 4.68, 36.22], [1.75, 5.57, 36.1], [4.78, 7.11, 36.09], [-2.6, 6.33, 35.62], [0.65, 1.06, 35.48], [3.23, 6.39, 35.25], [3.54, 0.06, 34.81], [0.46, 5.86, 34.8], [-1.69, 3.62, 34.75], [4.31, 3.22, 34.44], [5.72, 0.79, 34.34], [5.95, 2.55, 33.95], [-0.28, 4.47, 33.85], [2.43, 7.32, 33.86], [0.86, 1.43, 33.69], [0.96, 3.25, 33.41], [2.42, 0.99, 32.84], [8.42, 0.39, 33.02], [3.06, 3.86, 32.7], [2.3, 6.19, 32.36], [-0.89, 5.26, 32.29], [6.33, 2.72, 32.17], [4.89, 5.22, 31.79], [-2.34, 4.46, 31.47], [4.01, 6.89, 31.66]], "relaxed_positions_A": [[-0.0, 2.59, 6.73], [4.48, 7.77, 7.43], [2.24, 1.3, 8.43], [-4.48, 7.77, 10.23], [2.24, 1.29, 11.17], [0.0, 2.59, 12.07], [2.24, 1.29, 13.9], [0.0, 2.59, 14.81], [0.0, 0.0, 15.73], [0.0, 2.59, 17.56], [0.0, 0.0, 18.47], [2.24, 1.29, 19.39], [0.0, 0.0, 21.22], [2.24, 1.29, 22.14], [0.0, 2.59, 23.05], [2.24, 1.29, 24.88], [0.01, 2.57, 25.83], [4.47, 7.75, 26.72], [0.04, 2.68, 28.66], [0.03, 0.07, 29.49], [2.42, 1.0, 30.9], [-2.24, 6.47, 6.73], [6.73, 3.88, 7.43], [0.0, 5.18, 8.43], [-2.24, 3.88, 10.23], [0.0, 5.18, 11.17], [-2.24, 6.47, 12.07], [0.0, 5.18, 13.9], [-2.24, 6.47, 14.81], [-2.24, 3.88, 15.73], [-2.24, 6.47, 17.56], [-2.24, 3.88, 18.47], [0.0, 5.18, 19.39], [-2.24, 3.88, 21.22], [0.0, 5.18, 22.14], [-2.24, 6.47, 23.05], [0.0, 5.18, 24.88], [-2.24, 6.51, 25.8], [6.72, 3.9, 26.58], [-2.04, 6.49, 28.58], [6.71, 3.87, 29.16], [0.68, 5.76, 31.17], [4.48, 2.59, 6.73], [-0.0, 7.77, 7.43], [6.73, 1.3, 8.43], [0.0, 7.77, 10.23], [6.73, 1.29, 11.17], [4.48, 2.59, 12.07], [6.73, 1.29, 13.9], [4.48, 2.59, 14.81], [4.48, 0.0, 15.73], [4.48, 2.59, 17.56], [4.48, 0.0, 18.47], [6.73, 1.29, 19.39], [4.48, 0.0, 21.22], [6.73, 1.29, 22.14], [4.48, 2.59, 23.05], [6.73, 1.29, 24.88], [4.47, 2.59, 25.79], [4.52, 0.02, 26.72], [4.37, 2.46, 28.55], [4.55, 0.04, 29.56], [6.55, 1.57, 30.58], [2.24, 6.47, 6.73], [2.24, 3.88, 7.43], [4.49, 5.18, 8.43], [2.24, 3.88, 10.23], [4.48, 5.18, 11.17], [2.24, 6.47, 12.07], [4.48, 5.18, 13.9], [2.24, 6.47, 14.81], [2.24, 3.88, 15.73], [2.24, 6.47, 17.56], [2.24, 3.88, 18.47], [4.48, 5.18, 19.39], [2.24, 3.88, 21.22], [4.48, 5.18, 22.14], [2.24, 6.47, 23.05], [4.48, 5.18, 24.88], [2.25, 6.46, 25.81], [2.24, 3.87, 26.8], [2.14, 6.48, 28.57], [2.19, 3.83, 29.62], [4.48, 5.05, 29.78], [8.01, 0.45, 49.85], [5.77, 2.29, 49.91], [6.79, 1.16, 50.87], [6.59, 3.82, 49.51], [4.28, 1.67, 49.24], [0.16, 3.83, 48.95], [0.49, 1.3, 49.19], [3.71, 6.78, 48.78], [0.67, 6.02, 48.43], [2.38, 3.95, 48.42], [2.37, 5.73, 47.92], [-3.7, 7.72, 47.9], [3.46, 2.63, 47.93], [6.26, 4.52, 47.81], [-2.58, 6.33, 47.64], [-1.11, 3.89, 47.13], [4.89, 3.51, 46.98], [-0.43, 7.12, 46.89], [2.62, 1.29, 46.93], [0.01, 0.68, 46.37], [2.75, 6.06, 46.15], [5.82, 0.81, 45.99], [7.42, 0.02, 45.56], [1.42, 1.59, 45.56], [5.38, 2.49, 45.48], [-0.59, 4.05, 45.42], [1.02, 3.27, 45.05], [-0.37, 5.79, 44.9], [6.82, 3.33, 44.62], [2.79, 4.69, 44.35], [3.92, 2.67, 44.36], [1.92, 0.53, 44.09], [7.9, 0.12, 43.8], [4.93, 5.5, 43.63], [-3.9, 7.27, 43.22], [3.37, 1.35, 43.21], [6.15, 4.26, 43.14], [-0.03, 6.1, 43.13], [4.59, 0.11, 42.72], [1.61, 5.48, 42.56], [-1.37, 5.08, 42.26], [6.73, 0.92, 42.0], [5.6, 2.94, 42.0], [2.7, 2.28, 41.73], [-3.56, 7.63, 41.46], [-0.46, 2.35, 41.26], [1.16, 1.59, 40.86], [4.15, 3.13, 40.87], [-0.93, 4.02, 40.77], [2.07, 5.56, 40.78], [3.69, 4.81, 40.38], [2.31, 7.3, 40.19], [0.53, 4.88, 39.91], [-3.5, 6.23, 39.64], [-2.37, 4.22, 39.65], [4.6, 2.08, 39.39], [1.61, 1.67, 39.09], [-1.36, 7.04, 38.92], [3.26, 1.05, 38.52], [6.05, 2.89, 38.5], [-0.14, 5.81, 38.43], [2.65, 7.65, 38.42], [7.27, 1.66, 38.02], [4.29, 7.03, 37.85], [1.31, 6.62, 37.55], [0.44, 2.47, 37.29], [-0.7, 4.48, 37.29], [5.34, 3.85, 37.07], [3.58, 1.38, 36.74], [2.19, 3.89, 36.59], [3.81, 3.13, 36.22], [-2.18, 4.68, 36.22], [1.74, 5.56, 36.09], [4.76, 7.11, 36.08], [-2.6, 6.33, 35.66], [0.63, 1.06, 35.5], [3.22, 6.38, 35.25], [3.54, 0.06, 34.79], [0.43, 5.86, 34.83], [-1.69, 3.6, 34.77], [4.31, 3.22, 34.46], [5.72, 0.78, 34.38], [5.95, 2.54, 33.96], [-0.3, 4.47, 33.85], [2.42, 7.31, 33.85], [0.85, 1.44, 33.7], [0.98, 3.26, 33.46], [2.42, 0.99, 32.87], [8.41, 0.39, 33.04], [3.07, 3.87, 32.71], [2.29, 6.19, 32.37], [-0.9, 5.27, 32.31], [6.33, 2.73, 32.19], [4.87, 5.22, 31.83], [-2.36, 4.47, 31.48], [4.0, 6.9, 31.64]], "largest_force_eV_per_A": 0.026}, "notes_on_the_results": {"warnings": ["CaGa₄O₇'s bare levels, and so the dipole, are those of its partly filled plane, and may be far from a real surface's. So may the line-up, where the crystals hardly bond.", "Alone, the slab of CaGa₄O₇ has rearranged, moving an atom of Ga by 2.0 Å. Its bare levels are that slab's, and the work is measured against it.", "The joined cell is the search's own, and wasn't started again from the lower bare film, so it may not be the lowest. A lower one would have a higher work, and could have another line-up and dipole.", "The comparison with measurements had each search's own bare slabs and joined cell, so it doesn't test a work that is found this way."]}, "run_times": ["structure search with the learned potential PET-MAD and D3 (180 atoms): 491 s on 16 vCPUs (AMD EPYC).", "r²SCAN+rVV10 potentials and edges of a bulk crystal in our DFT code, 2 runs (3 to 24 atoms): 4 to 10 s each on 16 vCPUs (AMD EPYC).", "HSE06 band edges of a bulk crystal in our DFT code (3 atoms): 9 s on 16 vCPUs (AMD EPYC).", "HSE06 band edges of a bulk crystal in our DFT code (24 atoms): 11 s on 60 vCPUs (AMD EPYC).", "r²SCAN+rVV10 relaxation of a slab in our DFT code, 3 runs (84 to 180 atoms): 68 to 400 s each on 16 vCPUs (Intel Xeon).", "r²SCAN+rVV10 single point of a slab in our DFT code, 3 runs (84 to 180 atoms): 126 to 590 s each on 16 vCPUs (Intel Xeon).", "r²SCAN+rVV10 relaxation of the film that starts from the table's slab in our DFT code (96 atoms): 186 s on 16 vCPUs (Intel Xeon).", "r²SCAN+rVV10 single point of the film that starts from the table's slab in our DFT code (96 atoms): 277 s on 16 vCPUs (Intel Xeon).", "HSE06 band edges of Mg₂Ge, at listed points and over the zone, in our DFT code (3 atoms): 7 s on 16 vCPUs (AMD EPYC).", "HSE06 band edges of CaGa₄O₇, at listed points and over the zone, in our DFT code (24 atoms): 21 s on 16 vCPUs (AMD EPYC)."]}